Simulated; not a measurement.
{"property": "energy of slip along a plane", "host": "Sn", "host_structure": "β-phase", "slip": "slip by [0 0 1] on (1 1 0)", "series": ["The slip by [0 0 1] on (1 1 0) in β-phase crystals", "Slip in β-phase Sn"], "definition": "It's the generalised stacking-fault energy: the excess over the perfect crystal, for each unit of area, as the crystal above a plane slips on that below. Its highest value is the unstable fault energy, and isn't a dislocation's Peierls barrier. On the straight path the atoms and the cell relax only along the normal. Its second half mirrors its first. No atom relaxes along the vector, and the plane keeps its smallest cell, so a lower route may exist. This slip was chosen for its wide gap and short vector, and needn't be one that the crystal uses.", "method": "r²SCAN, with plane waves and PAW, in a leaning periodic cell of 10 atoms with no vacuum, and one slip plane in its 21 Å. The learned potential PET-MAD mapped 121 shifts, up to 1.1 Å to either side of the straight path. It found no route over 4% lower, and r²SCAN's top fell by under 2% when it was shaken and freed sideways. The plane waves faded out smoothly about a cutoff of 300 eV, with Gaussian smearing of 0.2 eV, and energies are taken to zero width. It was relaxed on 27×19×4 (generalised) k-points, and its energy is on 38×27×6. The DFT code's search for lower electronic states ran on each final structure, and included magnetic ones. PBEsol, RPBE and LDA repeated the highest points as single points on r²SCAN's structures, at 300, 300 and 300 eV. The structures were scaled by 0.991 for PBEsol, 1.020 for RPBE and 0.983 for LDA, which brings the pure host to that functional's own volume. There is no spin–orbit coupling, and no vibration or temperature. Neighbours are listed out to 3.72 Å, or to 1.22 times the nearest one's distance if that is more.", "known_errors": "The energy of slip hasn't been checked against measurements. Cells half as long again moved six curves' tops by 0.3% on average. A search on a wider grid, with about four times the points, found no lower unbroken path for any of 20 curves drawn at random.", "geometry_r2SCAN": {"vector_in_the_printed_cells_ang": [-3.188, 0.0, 0.0], "its_length_ang": 3.188, "gap_between_the_atomic_planes_ang": 2.081}, "straight_path": {"highest_energy_mJ_per_m2": {"r2SCAN": 293, "PBEsol": 245, "RPBE": 189, "LDA": 263}, "agreement": "The methods agree on the sign. They span 104, or 42% of their mean size.", "its_share_of_the_vector": 0.5, "steepest_slope_r2SCAN_GPa": 2.9, "curve_r2SCAN": {"share_of_the_vector": [0.083, 0.167, 0.25, 0.333, 0.417, 0.5], "energy_mJ_per_m2": [21.9, 79.8, 155, 226, 276, 293], "restoring_stress_GPa": [1.58, 2.59, 2.8, 2.31, 1.26, 0.0], "expansion_along_the_normal_ang": [0.01, 0.04, 0.08, 0.11, 0.13, 0.14], "shortest_distance_across_the_plane_ang": ["Sn–Sn 2.99", "Sn–Sn 2.97", "Sn–Sn 2.97", "Sn–Sn 3.00", "Sn–Sn 3.04", "Sn–Sn 3.11"]}, "at_the_highest_point_r2SCAN": {"on_the_coarser_mesh_mJ_per_m2": 295, "nearest_inequivalent_atoms": [{"element": "Sn", "height_ang": -5.27, "neighbours_ang": "2 Sn at 3.043, 2 Sn at 3.049, 2 Sn at 3.188", "bader_charge_e": -0.01}, {"element": "Sn", "height_ang": -3.2, "neighbours_ang": "2 Sn at 3.043, 2 Sn at 3.073, 2 Sn at 3.188", "bader_charge_e": 0.0}, {"element": "Sn", "height_ang": -1.08, "neighbours_ang": "2 Sn at 3.073, 2 Sn at 3.105, 2 Sn at 3.188", "bader_charge_e": 0.01}], "cell_ang": [[3.188, 0.0, 0.0], [1.594, 4.161, 0.0], [0.0, 0.0, 20.947]], "atoms_ang": ["Sn 2.391 2.081 0.958", "Sn 1.594 0.000 3.039", "Sn 0.797 2.081 5.111", "Sn 0.000 0.000 7.227", "Sn 0.797 2.081 9.390", "Sn 0.000 0.000 11.507", "Sn 2.391 2.081 13.579", "Sn 1.594 0.000 15.660", "Sn 0.797 2.081 17.742", "Sn 0.000 0.000 19.823"]}}, "perfect_crystal_r2SCAN": {"space_group": "I4_1/amd (141)", "unstrained_cell_to_which_the_indices_refer": {"a_ang": 5.885, "b_ang": 5.885, "c_ang": 3.188, "alpha": 90.0, "beta": 90.0, "gamma": 90.0}, "bulk_modulus_at_fixed_shape_and_sites_GPa": 54, "atoms": [{"element": "Sn", "neighbours_ang": "4 Sn at 3.049, 2 Sn at 3.188", "bader_charge_e": 0.0}]}, "run_times": ["r²SCAN relaxation of the perfect crystal, in the DFT code (2 atoms): 27 s on 8 vCPUs (AMD EPYC).", "a search of paths of slip on the learned potential PET-MAD (6 atoms): 20 s on 16 vCPUs (AMD EPYC).", "r²SCAN single points of the perfect crystal, in the DFT code (10 atoms): 381 s on 8 vCPUs (AMD EPYC 9755).", "r²SCAN relaxations and single points along a slip, in the DFT code (10 atoms): 2,443 s on 16 vCPUs (AMD EPYC 9755).", "r²SCAN relaxations and single points along a slip, in the DFT code, in which at least one calculation stopped for want of memory (10 atoms): 783 s on 16 vCPUs (AMD EPYC 9755).", "PBEsol search for the perfect crystal's volume, in the DFT code (2 atoms): 20 s on 8 vCPUs (Intel Xeon).", "PBEsol single points on r²SCAN's structures, in the DFT code (10 atoms): 228 s on 16 vCPUs (AMD EPYC 9755).", "RPBE search for the perfect crystal's volume, in the DFT code (2 atoms): 32 s on 8 vCPUs (Intel Xeon).", "RPBE single points on r²SCAN's structures, in the DFT code (10 atoms): 282 s on 16 vCPUs (AMD EPYC 9755).", "LDA search for the perfect crystal's volume, in the DFT code (2 atoms): 20 s on 8 vCPUs (Intel Xeon).", "LDA single points on r²SCAN's structures, in the DFT code (10 atoms): 176 s on 16 vCPUs (Intel Xeon 6975P-C)."]}